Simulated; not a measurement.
{"property": "ideal tensile strength", "host": "Sn", "host_structure": "white-tin-type", "load": "tension along [1 1 0]", "series": ["Ideal strengths of white-tin-type Sn", "The ideal strength of white-tin-type crystals in tension along [1 1 0]"], "definition": "The crystal is stretched along [1 1 0], which is z, with its atoms and the other five stresses relaxed. The x axis is along [0 0 1]. The ideal strength is the first peak of the true stress against the engineering strain, along a path that keeps the cell's periodicity and the symmetry that the load leaves. It is an upper bound for a crystal with no defects, and real ones usually fail far below it.", "method": "r²SCAN, PBEsol and RPBE each relaxed the crystal and followed its own path, in VASP 6.6.1 (a patched build), in a cell of 2 atoms with 13,824 k-points and Methfessel–Paxton smearing of 0.4 eV. All values are from plane waves to 600 eV and the PAW dataset Sn_d_GW. Stresses were corrected for the basis's Pulay stress. An optimiser of ours relaxed whatever the load's symmetry leaves free, until what was left should change the stress by about 1% or 0.02 GPa, though a point, even the peak, can be some 6% high where the crystal is about to give way. The highest point was then nudged, within that symmetry, and relaxed again more tightly. A fall of under 2% or 0.12 GPa isn't counted as a peak. The peak is the highest calculated point, so its strain can be off by half a step, and its stress can be about 2% low. The runs had no spin. r²SCAN's path was tested near its highest stress, and further back if it was unstable there. The test took the phonons by finite displacements (Phonopy), at the 16 wavevectors of a supercell of 32 atoms with 216 k-points, and long waves in every direction from the elastic constants under that stress. It misses instabilities at other wavevectors, and any that has healed by that strain. Wavevectors are in the conventional cell's reciprocal vectors. There is no spin–orbit coupling, zero-point motion or temperature.", "known_errors": "On the cases calculated so far, the main method missed its check against published measurements, most of them taken from abstracts or at second hand: the limit in tension should be at least the strength of the best whiskers, nanowires and sheets, and was 2.4 times that at the median of 31 axes. But it was over 10% below in 5, mostly fcc metals along [1 1 0], whose measurements are themselves doubtful. Over all, the order was right in 84% of the pairs whose measurements differ by over 30%. In a sample of cases, a finer k-mesh with less smearing moved most peaks by under 1%, but several metals' by up to 7%. Where a curve pauses, the mesh can also decide whether that pause counts as the first peak, and so change the value severalfold. Single points in a second code, our DFT code, on the same structures gave most peak stresses within 2%, and all over 1 GPa within 6%. A metal's first slope is less certain than its peak. ", "peak_stress_GPa": {"r2SCAN": 5.35, "PBEsol": 4.02, "RPBE": 3.18}, "agreement": "The methods span 2.17 GPa, or 52% of their mean size.", "strain_at_the_peak_percent": {"r2SCAN": 12.5, "PBEsol": 10.0, "RPBE": 10.0}, "how_the_path_ends": {"r2SCAN, PBEsol and RPBE": "The stress passes through a smooth peak."}, "earlier_instability": "In r²SCAN no tested phonon or long wave is clearly unstable at a strain of 12.5%, where the stress is 100% of its highest.", "peak_stress_over_modulus_under_this_load_r2SCAN": 0.069, "unstrained_crystal": {"space_group": "I4_1/amd (141)", "conventional_cell_to_which_the_indices_refer": {"r2SCAN": {"a_ang": 5.887, "c_ang": 3.192}, "PBEsol": {"a_ang": 5.835, "c_ang": 3.154}, "RPBE": {"a_ang": 6.002, "c_ang": 3.248}}, "modulus_under_this_load_from_the_elastic_constants_r2SCAN_GPa": 77, "the_same_from_a_parabola_through_the_path's_first_three_points_r2SCAN_GPa": 77, "structure_r2SCAN": {"cell_ang": [[1.596, -4.163, 0.0], [1.596, 4.163, 0.0], [-1.596, 0.0, 4.163]], "atoms_ang": ["Sn 0.000 0.000 0.000", "Sn 0.798 -2.081 2.081"]}}, "path_r2SCAN": {"columns": ["strain_percent", "stress_GPa", "energy_meV_per_atom", "volume_change_percent", "strain_along_x_percent", "strain_along_y_percent", "the_Sn–Sn_bond_that_stretches_most_ang"], "rows": ["0.0 | 0.0 | 0.0 | 0.0 | 0.0 | 0.0 | 3.05", "1.0 | 0.74 | 0.7 | 0.5 | -0.3 | -0.3 | 3.06", "2.5 | 1.77 | 3.9 | 1.1 | -0.7 | -0.7 | 3.075", "5.0 | 3.25 | 14.7 | 2.3 | -1.3 | -1.3 | 3.101", "7.5 | 4.35 | 30.7 | 3.4 | -1.8 | -2.1 | 3.126", "10.0 | 5.07 | 50.2 | 4.2 | -2.3 | -3.0 | 3.151", "12.5 | 5.35 | 71.5 | 4.8 | -2.7 | -4.3 | 3.171", "15.0 | 5.19 | 92.6 | 5.0 | -2.9 | -6.0 | 3.186"]}, "tests_of_stability_r2SCAN": {"columns": ["strain_percent", "lowest_phonon", "stiffness_of_the_softest_long_wave_GPa"], "rows": ["12.5 | 0.50 THz at q = (0, 0.5, -0.25) | 1.6"]}, "path_PBEsol_strain_percent_and_stress_GPa": "0.0 -0.01; 1.0 0.67; 2.5 1.56; 5.0 2.82; 7.5 3.67; 8.8 3.91; 10.0 4.02; 11.2 4.01; 12.5 3.78", "path_RPBE_strain_percent_and_stress_GPa": "0.0 0.0; 1.0 0.54; 2.5 1.29; 5.0 2.26; 7.5 2.92; 8.8 3.1; 10.0 3.18; 11.2 3.11; 12.5 2.93", "at_the_highest_stress_r2SCAN": {"space_group": "Fddd (70)", "stresses_xx_yy_zz_yz_xz_xy_GPa_tension_positive": [0.0, 0.0, 5.35, 0.0, 0.0, 0.0], "bonds_in_the_cell_with_their_lengths_unstrained_and_here_ang": ["4 Sn–Sn: 3.05 to 3.17", "2 Sn–Sn: 3.19 to 3.11"], "structure": {"cell_ang": [[1.553, -3.984, 0.0], [1.553, 3.984, 0.0], [-1.553, 0.0, 4.683]], "atoms_ang": ["Sn 0.000 0.000 0.000", "Sn 0.776 -1.992 2.341"]}}, "run_times": ["r²SCAN relaxation of the crystal, in VASP (2 atoms): 1,141 s on 16 vCPUs (AMD EPYC).", "r²SCAN relaxations along the path, in VASP, 4 runs (2 atoms): 1,469 to 2,412 s each on 16 vCPUs (AMD EPYC).", "r²SCAN phonons and stiffness of the unstrained crystal, in VASP (32 atoms): 21,016 s on 32 vCPUs (AMD EPYC).", "r²SCAN phonons and stiffness of the strained crystal, in VASP (32 atoms): 18,832 s on 32 vCPUs (AMD EPYC).", "PBEsol relaxation of the crystal, in VASP (2 atoms): 293 s on 16 vCPUs (AMD EPYC).", "PBEsol relaxations along the path, in VASP, 2 runs (2 atoms): 655 to 1,308 s each on 16 vCPUs (AMD EPYC, Intel Xeon).", "RPBE relaxation of the crystal, in VASP (2 atoms): 143 s on 16 vCPUs (Intel Xeon).", "RPBE relaxations along the path, in VASP, 2 runs (2 atoms): 1,351 to 1,568 s each on 16 vCPUs (AMD EPYC)."]}